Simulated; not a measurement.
{"formula": "Pd8AgGe2", "space_group": "Immm", "property": "Bader charges", "method": {"name": "r²SCAN, with Bader's analysis of the density", "program": "our DFT code", "known_error": "In our tests on over 100 crystals, our DFT code's and VASP's mean charges of an element differed by 0.01 e in the median, and by about 0.3 e at most, in perchlorates, where our DFT code's match a calculation with all the electrons."}, "notes": ["A Bader charge is not an oxidation state: in a salt it's usually smaller, and in an alloy it also counts how the atoms share the space.", "Our own script averages the atoms' charges, and gives any maximum of the density on a bond between two like atoms of a non-metal or metalloid to those atoms.", "Electrons between the atoms, as in an electride, count as an atom's unless the density has a maximum there."], "structure": {"cell": {"a": 4.017, "b": 6.985, "c": 12.028}, "sites": [["Pd", "4g", 0, 0.3043, 0], ["Pd", "4i", 0, 0, 0.151], ["Pd", "8l", 0, 0.2206, 0.3363], ["Ag", "2b", 0, 0.5, 0.5], ["Ge", "4j", 0.5, 0, 0.3139]], "relaxed_in": "r²SCAN", "starting_structure": "a guess, made by putting other elements into a known structure and scaling its cell"}, "values": {"mean_charges_e": {"Pd": -0.14, "Ag": 0.11, "Ge": 0.52}, "mean_basin_volumes_Å3": {"Pd": 16.0, "Ag": 14.9, "Ge": 12.8}}, "ground_state": {"method": "r²SCAN", "program": "our DFT code", "energy_above_hull_meV_per_atom": 36, "magnetic_order": "none"}, "run_times": {"this_property": ["Our DFT code, r²SCAN single point with Bader charges (11 atoms, 480 k-points): 41 s on 4 vCPUs (AMD EPYC)."]}}